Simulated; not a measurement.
{"formula": "GaSb4F13", "space_group": "I-4", "property": "elastic stiffness", "method": {"name": "r²SCAN, from the stresses under small strains with the atoms relaxed, at 0 K", "program": "dft", "known_error": "In our tests of r²SCAN on semiconductors and insulators without moments, the bulk modulus was typically 6% from the measured one (167 crystals), and the shear modulus 4%, mostly too high (57)."}, "notes": ["The values leave out spin–orbit coupling.", "The remaining notes are on the crystal's structure and ground state.", "The gap of a halide in r²SCAN is typically 25 to 35% too narrow, by our tests."], "caution": "Some of these results are doubtful; see the notes after them.", "values": {"bulk_modulus_GPa": null, "shear_modulus_GPa": null, "young_modulus_GPa": null, "poisson_ratio": null, "elastically_stable": null, "elastic_constants_GPa": null, "density_g_per_cm3": 4.61}, "structure": {"cell": {"a": 9.554, "c": 6.341}, "sites": [["Ga", "2a", 0, 0, 0], ["Sb", "8g", 0.0251, 0.2979, 0.4984], ["F", "2c", 0, 0.5, 0.25], ["F", "8g", 0.0689, 0.8508, 0.6674], ["F", "8g", 0.0847, 0.3688, 0.9005], ["F", "8g", 0.0981, 0.7693, 0.2749]], "relaxed_in": "r²SCAN", "starting_structure": "a guess, made by putting other elements into another crystal's structure, and relaxing or resizing it with learned potentials"}, "ground_state": {"method": "r²SCAN", "program": "dft", "energy_above_hull_meV_per_atom": 99, "magnetic_order": "none"}, "notes_on_the_results": {"notes": ["A strain of about 1% moves atoms by up to 0.37 Å, too far for the stresses to be taken as linear in it, so there are no reliable elastic constants. The crystal is very soft along that motion, or unstable. Atoms of the site Ga move furthest, one of them roughly along c, under the strain ε₃ = +1%, ε₄ = +1.5%, ε₆ = +1.5% (x along a and y in the plane of a and b).", "A linear fit to the stresses all the same gives, in GPa, C₁₁ = 18.4, C₁₂ = 25.7, C₁₃ = 11.6, C₃₃ = 31.5, C₄₄ = 8.4, C₆₆ = 6.1, C₁₆ = −7.4 (atoms relaxed under strains of about 1%, x along a and y in the plane of a and b). By those the crystal would be mechanically unstable, but such a fit can't show that it is. These numbers may be far off, and don't count as results."]}, "run_times": {"this_property": ["r²SCAN relaxation in a fixed cell for the elastic constants, 4 runs (18 atoms, 81 k-points): from 32 s (8 steps) to 52 s (7 steps) on 16 vCPUs (AMD EPYC), summing to 2.9 min."]}}